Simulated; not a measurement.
{"formula": "La4Ni2In3", "space_group": "P2/m", "property": "plasma frequency and Fermi velocity", "method": {"name": "r²SCAN", "program": "The DFT code and BoltzTraP2 26.3.1", "known_error": "In our tests on 28 metals, its plasma frequencies missed the measured ones by 13% in the median and were mostly too high, most of all in the magnets Fe and FeSn, at 1.7 and 2.6 times the measured."}, "notes": ["BoltzTraP2 interpolated the bands from 1764 irreducible k-points. The sums over the Fermi surface are at 300 K, without spin–orbit coupling. The plasma frequency is Drude's, unscreened. All electrons are taken to have one mean free path λ, which isn't calculated. Correlations that make electrons heavier are left out."], "values": {"plasma_frequency_eV": 2.72, "rms_fermi_velocity_1e5_m_per_s": 3.15, "resistivity_times_mean_free_path_1e-16_ohm_m2": 23.2, "lowest_plasma_frequency_eV": 1.99, "highest_plasma_frequency_eV": 3.39, "resistivity_times_mean_free_path_along_best_axis_1e-16_ohm_m2": 16.6, "resistivity_times_mean_free_path_along_worst_axis_1e-16_ohm_m2": 37.7}, "structure": {"cell": {"a": 7.681, "b": 3.833, "c": 8.67, "beta": 110.71}, "sites": [["La", "2m", 0.0915, 0, 0.7197], ["La", "2m", 0.395, 0, 0.1895], ["Ni", "2n", 0.3335, 0.5, 0.9285], ["In", "1b", 0, 0.5, 0], ["In", "2n", 0.2963, 0.5, 0.4919]], "relaxed_in": "r²SCAN", "starting_structure": "a guess, made by putting other elements into another crystal's structure, and relaxing or resizing it with learned potentials"}, "ground_state": {"method": "r²SCAN", "program": "dft", "energy_above_hull_meV_per_atom": 16, "magnetic_order": "none"}, "notes_on_the_results": {"notes": ["The plasma frequency is 3.39 eV along b, 2.58 at 8° from the normal to the ab plane and 1.99 at 8° from a, with a root mean square of 2.72. On their own k-mesh, these sums have 0.75 states per eV and atom at the Fermi level.", "The resistivity times λ is 16.6 × 10⁻¹⁶ Ω m² along b, 23.6 at 9° from c and 37.7 at 9° from the normal to the bc plane, with a harmonic mean of 23.2."]}, "run_times": {"this_property": ["r²SCAN single point with band energies, 8 runs (9 atoms, 192 k-points): from 13 s (bands at 95 k-points) to 36 s (bands at 320 k-points) on 16 vCPUs (AMD EPYC), summing to 3.7 min.", "BoltzTraP2, band interpolation and Boltzmann transport, 4 runs (9 atoms, 7 bands): from 3 s (95 irreducible k-points) to 12 s (1,764 irreducible k-points) on 4 vCPUs (Intel Xeon), summing to 26 s.", "Together these used 61 vCPU-minutes."]}}